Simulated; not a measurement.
{"series": "Core-level shifts of the host's atoms around a guest on a site of Al next to Ge on a site of Al in α-Al₂O₃", "what_changes": "the guest and the charge, and with them at times the shape or the kind of site", "about": "These values are gathered from the members' own records, and the series may have further members that aren't given here. A pair of members is compared in the methods that have both. The methods disagree on it if two put it in opposite orders, each by more than any stated margin, and it's otherwise too close to tell if one is within that margin. Signs are counted likewise. A percentage is null where the mean size is within the margin. Agreement between methods doesn't show that they're right.", "quantities": [{"quantity": "the O 1s shift of any O that is bonded to H, or else of the defect's own O, or else of the one whose bonds it changes most, or if our count of bonds finds none, of the one within 5.5 Å that has the largest initial-state shift, against its own site in the perfect crystal (or, if it's on none, the mean of the sites), in eV", "methods_and_checks": ["Each is a ΔSCF shift in VASP, with a whole core hole, on r²SCAN's structure in a cell of 190 sites, and is positive for a higher binding energy. A small v is a vacancy. This method missed its lab check: r²SCAN's shifts of hosts' atoms were a mean 56% off those measured for the same bonds at surfaces, at interfaces and in films, mostly too large at charged defects and too small at neutral ones, and its shifts of guests were 89% off. That of Si–H in silicon had the wrong sign, and no metal's line was checked."], "members": [{"member": "C_Al–Ge_Al(+2)", "note": "The O is on or near a site of its own, 1.3 Å from the nearest part of the defect, and has 1 C at 1.30 Å and 1 Al at 2.02 Å.", "r²SCAN": 3.15, "HSE06": 3.16, "PBEsol": 3.0}, {"member": "Ca_Al–Ge_Al(0)", "note": "The O is on or near a site of its own, 1.9 Å from the nearest part of the defect, and has 2 Al at 1.84 to 1.89 Å, 1 Ge at 1.92 Å and 1 Ca at 2.33 Å.", "r²SCAN": -0.16, "HSE06": -0.13, "PBEsol": -0.16}, {"member": "Ga_Al–Ge_Al(+1)", "note": "The O is on or near a site of its own, 2.0 Å from the nearest part of the defect, and has 2 Al at 1.87 to 1.89 Å, 1 Ge at 1.95 Å and 1 Ga at 2.10 Å.", "r²SCAN": 0.59, "HSE06": 0.61, "PBEsol": 0.56}, {"member": "Ga_Al–Ge_Al(-1)", "note": "The O is on or near a site of its own, 2.0 Å from the nearest part of the defect, and has 2 Al at 1.81 to 1.83 Å, 1 Ga at 2.00 Å and 1 Ge at 2.30 Å.", "r²SCAN": -1.26, "HSE06": -1.24, "PBEsol": -1.21}, {"member": "Ge_Al–Ge_Al(0)", "note": "The O is on or near a site of its own, 1.9 Å from the nearest part of the defect, and has 2 Al at 1.83 to 1.87 Å and 1 Ge at 1.91 Å.", "r²SCAN": -0.35, "HSE06": -0.32, "PBEsol": -0.33}], "agreement": {"margin": 0.1, "all methods": {"on_each_member's_sign": {"agree": 5, "disagree": 0}, "on_each_pair's_order": {"agree": 10, "disagree": 0}}, "HSE06 against r²SCAN": {"on_each_member's_sign": {"agree": 5, "disagree": 0}, "on_each_pair's_order": {"agree": 10, "disagree": 0}, "mean_difference": 0.022, "mean_absolute_difference_as_percent_of_the_mean_size": 2.0, "mean_absolute_difference_in_changes_between_members_as_percent_of_their_mean_size": 0.5}, "PBEsol against r²SCAN": {"on_each_member's_sign": {"agree": 5, "disagree": 0}, "on_each_pair's_order": {"agree": 10, "disagree": 0}, "mean_difference": -0.022, "mean_absolute_difference_as_percent_of_the_mean_size": 4.5, "mean_absolute_difference_in_changes_between_members_as_percent_of_their_mean_size": 4.6}}}]}